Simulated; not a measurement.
{"property": "how strain changes a point defect's energies", "host": "germanium", "formula": "Ge", "defect": "an interstitial H paired with an interstitial H", "symbol": "H_i–H_i", "method": "Plane-wave PAW DFT, in a supercell of 256 sites with one k-point away from Γ, Gaussian smearing of 0.01 eV and no symmetry, at 0 K and without vibrations, dispersion or spin–orbit coupling. Each charge starts from its own lowest site, structure and spin, which a search of many sites, rebonded shapes and random moves had found in r²SCAN and HSE06, without strain and with an older build. HSE06 relaxed the atoms to 0.005 eV/Å without strain, and to 0.01 at each strain of the series. DD-r²SCAN and r²SCAN each moved the atoms again, without strain. Each method has its own lattice and elastic constants, and its cutoff's middle is 510 eV in HSE06, 570 eV in DD-r²SCAN and 570 eV in r²SCAN. DD-r²SCAN is a dielectric-dependent global hybrid on r²SCAN, whose 5.8% of exact exchange is the inverse of r²SCAN's optical permittivity. Each relaxed cell was searched for lower electronic states. A strained one starts from the unstrained structure and magnetic order, so another form may come lower under strain. Dipoles come from the stress less the perfect supercell's, averaged over the defect's own symmetry.", "known_error": "Against measurements, and as a share of their mean size, HSE06 missed the volumes of 12 dopants in Si, Ge, GaAs and diamond by 20% on average, the pressure shifts of 16 levels in Si, Ge, GaAs and InP by 19%, and the traceless dipoles of 6 defects in Si and diamond by 26%, with every clear sign right. Most of those levels' shifts are largely the band's own. No other host was checked, and so no oxide or nitride.", "definitions": "Strain and stress are positive in tension. The conventional cell's a lies along x and its b in the plane of x and y, and tensors are listed as xx, yy, zz, yz, xz and xy. The elastic dipole is minus the formation energy's slope in the strain, with the atoms' chemical potentials fixed. The relaxation volume is that energy's slope in the pressure, where 1 Å³ is 6.24 meV/GPa. It's the crystal's change of volume at a fixed number of sites. An atom's listed neighbours are only its nearest, and may leave out bonds that are over about a tenth longer. Germanium's gap and conduction edge are taken at L, as in the real crystal, though a method can put Γ lower. Under biaxial strain the crystal is a film on the named plane with a free face, and under uniaxial stress a bar along the named direction with free sides, both by linear elasticity. Slopes are for the printed orientation under each equivalent plane or direction. The series takes at each sign the one that lowers the energy most, as if the defect could turn.", "notes": ["In this host relaxation volumes, and the slopes that follow from them, depend on the supercell's size. In r²SCAN a larger supercell changed 9 of 13 tested states' relaxation volumes in this host by 12 to 36%."], "host_crystal": {"space_group": "Fd-3m", "a_b_c_Å": {"HSE06": [5.686, 5.686, 5.686], "DD-r²SCAN": [5.667, 5.667, 5.667], "r²SCAN": [5.676, 5.676, 5.676]}, "volume_per_atom_Å3": {"HSE06": 22.98, "DD-r²SCAN": 22.75, "r²SCAN": 22.86}, "bulk_modulus_GPa": {"HSE06": 72, "DD-r²SCAN": 74, "r²SCAN": 72}, "elastic_constants_in_HSE06_GPa": {"C11": 128, "C12": 44, "C44": 68}, "band_gap_eV": {"HSE06": 0.74, "DD-r²SCAN": 0.67, "r²SCAN": 0.43}, "gap_under_pressure_meV_per_GPa": {"HSE06": 51.2, "DD-r²SCAN": 48.4, "r²SCAN": 46.5}}, "states": [{"charge": 0, "net_spin_μB": 0, "structure_in_HSE06": {"point_group_within_0.04_Å": "-42m", "in_words": "One H lies between the sites, with 1 H at 0.76 Å, 2 Ge at 2.31 Å, 1 Ge at 2.48 Å and 2 Ge at 2.74 to 2.75 Å. A second has the same distances.", "nearest_atoms_Å": ["H 0.00 -0.38 0.00", "H 0.00 0.38 0.00", "Ge 1.45 -1.44 -1.45", "Ge -1.45 1.44 -1.45", "Ge -1.45 -1.44 1.45", "Ge 1.45 1.44 1.45", "Ge 0.00 -2.86 0.00", "Ge 0.00 2.86 0.00"]}, "Bader_charges_and_volumes_in_HSE06": "H -0.06 e and 4.2 Å³; H -0.06 e and 4.2 Å³", "elastic_dipole_eV": {"HSE06": [2.8, 2.6, 2.8, 0.0, 0.0, 0.0], "DD-r²SCAN": [3.1, 2.8, 3.1, 0.0, 0.0, 0.0], "r²SCAN": [3.0, 2.8, 3.0, 0.0, 0.0, 0.0]}, "relaxation_volume_Å3": {"HSE06": 6.2, "DD-r²SCAN": 6.5, "r²SCAN": 6.6}, "slopes_of_the_formation_energy": {"meV_per_%_of_biaxial_strain": {"(0 0 1), (1 0 0)": {"HSE06": -35, "DD-r²SCAN": -38, "r²SCAN": -37}, "(0 1 0)": {"HSE06": -39, "DD-r²SCAN": -42, "r²SCAN": -41}}, "meV_per_%_of_strain_under_uniaxial_stress": {"[1 1 0], [1 -1 0], [0 1 1], [0 1 -1]": {"HSE06": -17, "DD-r²SCAN": -18, "r²SCAN": -18}, "[1 0 -1], [1 0 1]": {"HSE06": -19, "DD-r²SCAN": -20, "r²SCAN": -20}}}}], "agreement_of_the_methods": "Each of the defect's volumes and slopes has 3 methods. Of the 5 that aren't close to zero, they agree on every sign, and their range is a median 7% of the largest size.", "series_in_HSE06": {"hydrostatic_pressure": {"volume_change_%": [-1.5, 0.0, 1.5], "pressure_GPa": [1.12, 0.0, -1.04], "band_gap_eV": [0.796, 0.74, 0.686], "charge_0": {"change_in_formation_energy_meV": [42, 0, -41], "mean_distance_from_H_to_its_1_nearest_H_Å": [0.755, 0.755, 0.755]}}, "biaxial_strain_on_(0 0 1)_unless_another_is_named": {"strain_%": [-2.0, -1.0, 0.0, 1.0, 2.0], "stress_GPa": [-3.05, -1.47, 0.0, 1.36, 2.62], "volume_change_per_unit_strain": 1.3, "band_gap_eV": [0.714, 0.735, 0.74, 0.598, 0.45], "charge_0": {"plane": ["(0 0 1)", "(0 0 1)", null, "(0 1 0)", "(0 1 0)"], "change_in_formation_energy_meV": [76, 36, 0, -37, -71], "mean_distance_from_H_to_its_1_nearest_H_Å": [0.755, 0.755, 0.755, 0.755, 0.756]}}, "uniaxial_stress_along_[1 1 0]_unless_another_is_named": {"strain_%": [-1.0, 0.0, 1.0], "stress_GPa": [-1.42, 0.0, 1.35], "volume_change_per_unit_strain": 0.64, "band_gap_eV": [0.639, 0.74, 0.615], "charge_0": {"direction": ["[1 1 0]", null, "[1 0 -1]"], "change_in_formation_energy_meV": [17, 0, -19], "mean_distance_from_H_to_its_1_nearest_H_Å": [0.754, 0.755, 0.755]}}}, "run_times": ["HSE06 relaxation and search for lower states of the perfect supercell, in the DFT code (256 atoms): 115 s on one H200.", "HSE06 relaxation and search for lower states, in the DFT code (258 atoms): 124 s on one H200.", "HSE06 relaxations and searches for lower states under strain of the perfect supercell, in the DFT code, 2 runs (256 atoms): 223 to 445 s each on one H100.", "HSE06 relaxations and searches for lower states under strain of the perfect supercell, in the DFT code, 3 runs (256 atoms): 219 to 415 s each on one H200.", "HSE06 relaxations and searches for lower states under strain, in the DFT code (258 atoms): 948 s on one H100.", "DD-r²SCAN relaxation and search for lower states of the perfect supercell, in the DFT code (256 atoms): 132 s on one H200.", "DD-r²SCAN relaxation and search for lower states, in the DFT code (258 atoms): 147 s on one H200.", "r²SCAN relaxation and search for lower states of the perfect supercell, in the DFT code (256 atoms): 295 s on 32 vCPUs (AMD EPYC).", "r²SCAN relaxation and search for lower states, in the DFT code (258 atoms): 305 s on 32 vCPUs (AMD EPYC)."]}